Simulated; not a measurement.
{"material": "P6₄22 TaSi₂(10-11) on Imm2 SrSi₆N₈(010)", "family": "metals on semiconductors and insulators", "design": {"substrate": "SrSi6N8", "film": "TaSi2", "fit": 1}, "method": "One abrupt interface between two stoichiometric slabs in vacuum, at 0 K, with the film strained to the substrate. Indices are on the axes of each space group's standard setting. Each crystal was relaxed beforehand in r²SCAN+rVV10 in VASP. The learned potential PET-MAD ranked its faces and endings, and with D3 chose the arrangement, and but for magnetic metals and some other magnets set the film's thinning and inner displacements and each slab's far face, which DFT holds as they are. r²SCAN+rVV10 in our DFT code (PAW, 480 eV, dipole correction) relaxed up to 6 Å on each side of the interface, and the same atoms of each slab alone, for up to three pairs of endings. The values are those of the pair with the highest work of separation less the cost of its two cuts, which is the potential's less what the bare slabs gain in DFT. Band edges are those of the unstrained bulk crystals in HSE06, plus any spin–orbit shift from r²SCAN in VASP, lined up by the atoms' potentials in each slab's middle, and followed to the interface along any field there.", "check_against_measurements": {"summary": "The barriers were compared with published measurements on 249 pairs, whatever face was measured and with a pair's two barriers related by its measured gap, and were 0.45 eV off for electrons and 0.53 for holes (root mean square), with the largest misses on wide gaps. Their differences between two substrates under one metal beat predicting none, though for electrons only narrowly without the gaps of over 5 eV, but those between two metals on one substrate didn't: they were 0.44 eV off against 0.38, though 70% of those measured at 0.2 eV or more had the right sign. The works were compared with those of 62 pairs, mostly from liquid drops on ceramics or glass and then raised by 28% (the median by which the solid metals' calculated surface energies exceed their liquids' measured surface tensions), and were 0.76 J/m² too high on average, most of all on nitrides, SiC and diamond, and their differences were worse than predicting none (1.04 against 0.54 J/m²). The dipole is unchecked. Where two metals' barriers were calculated to differ by 0.65 eV or more, the measured difference was typically a third of that, so a ranking of metals is the calculation's, and may not hold in real contacts. The 25 electron barriers that were calculated at 0.6 eV or less, with 1.5 eV or more for holes, were 0.5 eV too low on average. About a fifth of the library was added after this comparison: most of its magnets, ordered alloys and semimetals, every crystal of over 24 atoms, and those with Pr, Nd or a noble gas. Eleven electron barriers with those metals, seven of them Cr's, were then 0.77 eV off, or 0.43 without Cr on BN, which was 2.2 eV too low. Three more were stopped unfinished.", "properties": {"electron barrier": {"bar": "missed, with an error in a change of substrate of 0.63 eV, against a bar of 0.40 and 1.31 for predicting no change", "least_change_taken_as_resolved": "0.65 eV"}, "hole barrier": {"bar": "missed, with an error in a change of substrate of 0.80 eV, against a bar of 0.40 and 1.71 for predicting no change", "least_change_taken_as_resolved": "0.8 eV"}}, "failed": {"a barrier's change between two metals on one substrate": "an error of 0.44 eV, against a bar of 0.40 and 0.38 for predicting no change", "work of separation": "an error in a change of 1.04 J/m², against a bar of 0.45 and 0.54 for predicting no change"}}, "known_limit": "Against measurements of liquid metals on crystals with a gap, this method's works of separation did worse than predicting no change. They are those of ideal, clean faces, and can be many times the measured ones, above all on diamond, SiC and nitrides. Our DFT code often warns that a k-mesh, which is shifted off Γ, lacks the crystal's symmetry. For 107 bulk crystals with that warning, the HSE06 gaps were within 0.1 eV of VASP's. Its effect on the slabs is untested.", "warnings": ["Nothing tests how far the two crystals would react in time, or whether this interface could be grown. Other faces, endings or oxygen contents can give very different values."], "substrate": {"formula": "SrSi6N8", "space_group": "Imm2", "lattice_lengths_A": [7.863, 9.268, 4.807], "face": "(010)", "cells_in_the_ending": 1, "outer_planes_before_relaxing": "N₃, Si₂ at 0.3 Å, Si at 0.7 Å, SrN₂ at 1.8 Å", "on_the_relaxed_bare_face": "each element's outermost atom lies at a depth of 0.0 Å for N, 0.5 Å for Si and 1.6 Å for Sr", "hse06_gap_eV": 4.44, "r2scan_rvv10_gap_without_spin_orbit_coupling_eV": 3.67, "spin_orbit_coupling_included": true, "bare_ionisation_energy_eV": 6.79, "bare_electron_affinity_eV": 2.35}, "film": {"formula": "TaSi2", "space_group": "P6_422", "lattice_lengths_A": [4.767, 4.767, 6.553], "face": "(10-11)", "cells_in_the_ending": 1, "outer_planes_before_relaxing": "Si, TaSi at 0.5 Å, Ta at 1.1 Å, TaSi at 1.7 Å", "on_the_relaxed_bare_face": "each element's outermost atom lies at a depth of 0.0 Å for Si and 0.6 Å for Ta", "note": "The lattice lengths are the unstrained crystal's, and the bare levels the strained film's.", "bare_work_function_eV": 4.64}, "fit": "2 cells of TaSi₂(10-11) on 2 of SrSi₆N₈(010), with [1-210] along [001], in 75.6 Å² and 192 atoms; the film is strained by +1.5% and +0.8% in the plane and −0.5% along its normal", "values": {"electron_barrier_eV": 2.26, "hole_barrier_eV": 2.18, "work_of_separation_J_per_m2": 2.16, "shortest_distance_across_A": 1.75, "interface_dipole_eV": 0.03}, "standard_errors": {}, "definitions": {"electron_barrier_eV": "The substrate's conduction edge less the Fermi level.", "hole_barrier_eV": "The Fermi level less the substrate's valence edge.", "work_of_separation_J_per_m2": "The energy to part the interface into two relaxed slabs, with the film still strained.", "shortest_distance_across_A": "The shortest distance between an atom of the substrate and one of the film.", "interface_dipole_eV": "How far joining raises the film's levels against the substrate's, from where a common vacuum level puts them."}, "search": ["the learned potential PET-MAD, with D3's dispersion, relaxed 48 placings of 3 pairs of endings, and has a work of separation of 2.34 J/m² for this one", "SrSi₆N₈ ends, before relaxing and in one cell of its face, in N₃, Si₂ at 0.3 Å, Si at 0.7 Å, SrN₂ at 1.8 Å", "TaSi₂ ends, before relaxing and in one cell of its face, in Si, TaSi at 0.5 Å, Ta at 1.1 Å, TaSi at 1.7 Å", "TaSi₂ is chiral, and the search may have laid it in either hand"], "other_endings": ["in the same DFT with TaSi₂ ending in Si, Si at 0.7 Å, TaSi at 1.2 Å, Ta at 1.8 Å (the cut goes through a plane of Si₂, and leaves it partly filled, with Si), which ranks 0.08 J/m² behind: electron barrier 2.14 eV, hole barrier 2.30 eV, dipole +0.25 eV and work of separation 1.95 J/m², with a bare work function of 4.74 eV for TaSi₂ and Si–N nearest across (its joined cell's furthest atom, of N, moved 0.63 Å)", "in the same DFT with TaSi₂ ending in Si₂, Si at 0.7 Å, TaSi at 1.2 Å, Ta at 1.8 Å, which ranks 0.24 J/m² behind: electron barrier 1.72 eV, hole barrier 2.72 eV, dipole +0.97 eV and work of separation 1.87 J/m², with a bare work function of 5.05 eV for TaSi₂ and Si–N nearest across (its joined cell's furthest atom, of Si, moved 0.93 Å)"], "bonding": "shortest distance across 1.75 Å (Si–N, the film's atom first); contacts within 1.17 times their covalent radii and 0.7 Å of both atoms' shortest: Si–N 1.3 per nm² at 1.75 Å, Si–Si 2.6 per nm² at 2.24–2.37 Å, Ta–N 7.9 per nm² at 2.26–2.44 Å, Ta–Si 7.9 per nm² at 2.70–3.02 Å", "structure": {"cell_A": [[4.807, 0.0, 0.0], [0.0, 15.726, 0.0], [0.0, 0.0, 44.8]], "symbols": "N N N Si Si Si Sr N N Si Si Si N N N N N N Si Si Si Sr N N Si Si Si N N N N N N Si Si Si Sr N N Si Si Si N N N N N N Si Si Si Sr N N Si Si Si N N N N N N Si Si Si Sr N N Si Si Si N N N N N N Si Si Si Sr N N Si Si Si N N N N N N Si Si Si Sr N N Si Si Si N N N N N N Si Si Si Sr N N Si Si Si N N N Si Si Si Si Ta Ta Ta Si Si Si Si Si Si Ta Ta Ta Si Si Si Si Si Si Ta Ta Ta Si Si Si Si Si Si Ta Ta Ta Si Si Si Si Si Si Ta Ta Ta Si Si Si Si Si Si Ta Ta Ta Si Si Si Si Si Si Ta Ta Ta Si Si Si Si Si Si Ta Ta Ta Si Si", "substrate_atoms": 120, "positions_from_the_learned_potential_A": [[2.94, 1.52, 6.53], [2.94, 6.35, 6.53], [0.57, 0.0, 6.62], [4.49, 1.42, 7.03], [4.49, 6.45, 7.03], [2.27, 0.0, 7.0], [2.42, 3.94, 8.17], [0.28, 5.53, 8.26], [0.28, 2.34, 8.26], [2.31, 0.0, 9.41], [4.75, 6.26, 9.77], [4.75, 1.61, 9.78], [0.64, 0.0, 9.95], [3.05, 6.43, 10.09], [3.05, 1.43, 10.09], [0.65, 5.36, 11.07], [0.65, 2.5, 11.07], [3.06, 3.93, 11.19], [2.36, 5.53, 11.41], [2.36, 2.34, 11.41], [4.72, 3.93, 11.72], [4.81, 0.0, 12.89], [2.67, 1.64, 12.89], [2.67, 6.23, 12.89], [4.72, 3.93, 14.07], [2.35, 2.33, 14.38], [2.35, 5.53, 14.38], [3.05, 3.93, 14.59], [0.65, 2.5, 14.72], [0.65, 5.36, 14.72], [3.05, 1.43, 15.7], [3.05, 6.43, 15.7], [0.65, 0.0, 15.83], [4.75, 1.6, 16.04], [4.75, 6.26, 16.04], [2.31, 0.0, 16.35], [2.4, 3.93, 17.53], [0.27, 5.57, 17.53], [0.27, 2.29, 17.53], [2.31, 0.0, 18.7], [4.73, 6.25, 19.0], [4.73, 1.61, 19.0], [0.65, 0.02, 19.23], [3.02, 6.39, 19.32], [3.03, 1.46, 19.33], [0.6, 5.34, 20.33], [0.6, 2.51, 20.34], [3.0, 3.91, 20.53], [2.3, 5.52, 20.63], [2.3, 2.31, 20.66], [4.67, 3.93, 21.01], [0.04, 15.68, 22.04], [2.53, 1.47, 22.1], [2.55, 6.28, 22.11], [4.62, 3.88, 23.42], [2.14, 2.13, 23.56], [2.25, 5.45, 23.51], [2.89, 3.79, 23.73], [0.53, 2.49, 24.12], [0.68, 5.2, 24.24], [2.94, 9.38, 6.53], [2.94, 14.21, 6.53], [0.57, 7.87, 6.62], [4.49, 9.28, 7.03], [4.49, 14.31, 7.03], [2.27, 7.86, 7.0], [2.42, 11.8, 8.17], [0.28, 13.4, 8.26], [0.28, 10.2, 8.26], [2.31, 7.86, 9.41], [4.75, 14.12, 9.77], [4.75, 9.47, 9.78], [0.64, 7.86, 9.95], [3.05, 14.29, 10.09], [3.05, 9.29, 10.09], [0.65, 13.22, 11.07], [0.65, 10.37, 11.07], [3.06, 11.79, 11.19], [2.36, 13.39, 11.41], [2.36, 10.2, 11.41], [4.72, 11.79, 11.72], [4.81, 7.86, 12.89], [2.67, 9.5, 12.89], [2.67, 14.09, 12.89], [4.72, 11.79, 14.07], [2.35, 10.19, 14.38], [2.35, 13.39, 14.38], [3.05, 11.79, 14.59], [0.65, 10.36, 14.72], [0.65, 13.23, 14.72], [3.05, 9.29, 15.7], [3.05, 14.3, 15.7], [0.65, 7.86, 15.83], [4.75, 9.46, 16.04], [4.75, 14.13, 16.04], [2.31, 7.86, 16.35], [2.4, 11.79, 17.53], [0.27, 13.43, 17.53], [0.27, 10.16, 17.53], [2.31, 7.86, 18.7], [4.78, 14.15, 18.99], [4.77, 9.44, 19.01], [0.65, 7.85, 19.23], [3.08, 14.31, 19.34], [3.08, 9.24, 19.44], [0.71, 13.25, 20.29], [0.68, 10.34, 20.33], [3.08, 11.78, 20.39], [2.42, 13.4, 20.66], [2.37, 10.2, 20.72], [4.75, 11.82, 20.86], [4.75, 7.98, 22.25], [2.65, 9.57, 22.27], [2.92, 14.07, 22.11], [0.03, 11.99, 23.11], [2.35, 10.38, 23.73], [2.53, 13.61, 23.69], [3.22, 11.92, 23.83], [0.69, 10.66, 23.99], [0.77, 13.5, 23.61], [4.26, 9.07, 38.26], [4.29, 11.54, 38.27], [3.08, 6.13, 37.69], [1.84, 11.06, 37.25], [1.88, 8.44, 37.18], [0.7, 5.4, 36.62], [4.31, 10.3, 35.92], [4.27, 7.68, 36.05], [3.11, 4.72, 35.55], [1.97, 6.96, 34.93], [1.96, 9.54, 34.86], [3.06, 11.8, 34.26], [4.23, 8.81, 33.73], [4.3, 6.18, 33.72], [0.67, 11.05, 33.16], [1.89, 8.06, 32.57], [1.83, 5.43, 32.56], [3.08, 10.34, 32.06], [4.35, 4.72, 31.46], [4.35, 7.3, 31.39], [0.68, 9.54, 30.78], [1.82, 6.58, 30.32], [4.28, 11.83, 30.3], [3.05, 8.83, 29.75], [4.28, 5.85, 29.12], [1.82, 11.07, 29.12], [0.66, 8.12, 28.63], [4.34, 10.32, 28.08], [1.94, 5.08, 28.01], [3.04, 7.4, 27.48], [1.82, 12.15, 26.8], [1.85, 9.58, 26.83], [0.68, 6.52, 26.24], [4.22, 11.28, 25.74], [4.28, 8.73, 25.74], [3.13, 6.2, 25.44], [1.86, 1.21, 38.26], [1.89, 3.68, 38.27], [0.67, 14.0, 37.69], [4.24, 3.19, 37.25], [4.28, 0.57, 37.18], [3.1, 13.27, 36.62], [1.91, 2.44, 35.92], [1.87, 15.54, 36.05], [0.71, 12.59, 35.55], [4.37, 14.82, 34.93], [4.36, 1.68, 34.86], [0.66, 3.94, 34.26], [1.83, 0.95, 33.73], [1.89, 14.05, 33.72], [3.08, 3.19, 33.16], [4.29, 0.2, 32.57], [4.23, 13.29, 32.56], [0.67, 2.48, 32.06], [1.95, 12.58, 31.46], [1.95, 15.17, 31.39], [3.08, 1.67, 30.78], [4.24, 14.46, 30.28], [1.89, 3.94, 30.31], [0.7, 0.97, 29.67], [1.88, 13.72, 29.06], [4.26, 3.21, 29.12], [3.14, 0.27, 28.56], [2.0, 2.5, 28.01], [4.33, 12.9, 27.96], [0.69, 15.24, 27.22], [4.14, 4.38, 26.87], [4.44, 1.82, 26.78], [3.06, 14.41, 26.29], [1.76, 3.72, 25.73], [2.25, 1.01, 25.63], [0.55, 13.67, 25.34]], "relaxed_positions_A": [[2.94, 1.52, 6.53], [2.94, 6.35, 6.53], [0.57, 0.0, 6.62], [4.49, 1.42, 7.03], [4.49, 6.45, 7.03], [2.27, 0.0, 7.0], [2.42, 3.94, 8.17], [0.28, 5.53, 8.26], [0.28, 2.34, 8.26], [2.31, 0.0, 9.41], [4.75, 6.26, 9.77], [4.75, 1.61, 9.78], [0.64, 0.0, 9.95], [3.05, 6.43, 10.09], [3.05, 1.43, 10.09], [0.65, 5.36, 11.07], [0.65, 2.5, 11.07], [3.06, 3.93, 11.19], [2.36, 5.53, 11.41], [2.36, 2.34, 11.41], [4.72, 3.93, 11.72], [4.81, 0.0, 12.89], [2.67, 1.64, 12.89], [2.67, 6.23, 12.89], [4.72, 3.93, 14.07], [2.35, 2.33, 14.38], [2.35, 5.53, 14.38], [3.05, 3.93, 14.59], [0.65, 2.5, 14.72], [0.65, 5.36, 14.72], [3.05, 1.43, 15.7], [3.05, 6.43, 15.7], [0.65, 0.0, 15.83], [4.75, 1.6, 16.04], [4.75, 6.26, 16.04], [2.31, 0.0, 16.35], [2.4, 3.93, 17.53], [0.27, 5.57, 17.53], [0.27, 2.29, 17.53], [2.31, 0.0, 18.7], [4.73, 6.25, 19.01], [4.74, 1.61, 19.01], [0.65, 0.02, 19.23], [3.02, 6.4, 19.33], [3.03, 1.45, 19.33], [0.6, 5.33, 20.32], [0.6, 2.5, 20.35], [3.01, 3.91, 20.51], [2.3, 5.52, 20.65], [2.31, 2.3, 20.67], [4.67, 3.93, 21.02], [0.02, 15.72, 22.15], [2.57, 1.48, 22.12], [2.55, 6.26, 22.14], [4.62, 3.86, 23.43], [2.15, 2.11, 23.6], [2.25, 5.44, 23.56], [2.9, 3.77, 23.75], [0.52, 2.44, 24.08], [0.69, 5.15, 24.28], [2.94, 9.38, 6.53], [2.94, 14.21, 6.53], [0.57, 7.87, 6.62], [4.49, 9.28, 7.03], [4.49, 14.31, 7.03], [2.27, 7.86, 7.0], [2.42, 11.8, 8.17], [0.28, 13.4, 8.26], [0.28, 10.2, 8.26], [2.31, 7.86, 9.41], [4.75, 14.12, 9.77], [4.75, 9.47, 9.78], [0.64, 7.86, 9.95], [3.05, 14.29, 10.09], [3.05, 9.29, 10.09], [0.65, 13.22, 11.07], [0.65, 10.37, 11.07], [3.06, 11.79, 11.19], [2.36, 13.39, 11.41], [2.36, 10.2, 11.41], [4.72, 11.79, 11.72], [4.81, 7.86, 12.89], [2.67, 9.5, 12.89], [2.67, 14.09, 12.89], [4.72, 11.79, 14.07], [2.35, 10.19, 14.38], [2.35, 13.39, 14.38], [3.05, 11.79, 14.59], [0.65, 10.36, 14.72], [0.65, 13.23, 14.72], [3.05, 9.29, 15.7], [3.05, 14.3, 15.7], [0.65, 7.86, 15.83], [4.75, 9.46, 16.04], [4.75, 14.13, 16.04], [2.31, 7.86, 16.35], [2.4, 11.79, 17.53], [0.27, 13.43, 17.53], [0.27, 10.16, 17.53], [2.31, 7.86, 18.7], [4.78, 14.15, 19.0], [4.76, 9.44, 19.02], [0.65, 7.85, 19.22], [3.07, 14.31, 19.34], [3.07, 9.25, 19.44], [0.71, 13.24, 20.28], [0.68, 10.34, 20.33], [3.08, 11.79, 20.41], [2.42, 13.41, 20.67], [2.37, 10.2, 20.73], [4.75, 11.82, 20.87], [4.77, 8.04, 22.3], [2.64, 9.58, 22.29], [2.9, 14.08, 22.12], [0.02, 11.97, 23.13], [2.32, 10.4, 23.76], [2.53, 13.61, 23.71], [3.21, 11.93, 23.83], [0.65, 10.64, 24.0], [0.77, 13.47, 23.66], [4.29, 9.06, 38.37], [4.31, 11.53, 38.38], [3.1, 6.12, 37.8], [1.86, 11.04, 37.36], [1.9, 8.42, 37.3], [0.72, 5.39, 36.73], [4.33, 10.28, 36.03], [4.29, 7.66, 36.16], [3.14, 4.71, 35.67], [1.99, 6.95, 35.04], [1.98, 9.53, 34.97], [3.09, 11.79, 34.37], [4.26, 8.79, 33.84], [4.32, 6.17, 33.83], [0.7, 11.04, 33.27], [1.91, 8.05, 32.68], [1.85, 5.42, 32.67], [3.1, 10.33, 32.17], [4.37, 4.71, 31.57], [4.37, 7.29, 31.5], [0.7, 9.52, 30.89], [1.85, 6.56, 30.41], [4.31, 11.81, 30.38], [3.09, 8.82, 29.82], [4.29, 5.82, 29.2], [1.86, 11.05, 29.17], [0.69, 8.1, 28.7], [4.39, 10.31, 28.16], [1.92, 5.01, 28.08], [3.04, 7.32, 27.53], [1.8, 12.11, 26.82], [1.97, 9.55, 26.92], [0.7, 6.45, 26.35], [4.17, 11.23, 25.77], [4.39, 8.68, 25.92], [3.14, 6.14, 25.49], [1.88, 1.2, 38.37], [1.91, 3.67, 38.38], [0.7, 13.98, 37.8], [4.27, 3.18, 37.36], [4.31, 0.56, 37.3], [3.12, 13.25, 36.73], [1.93, 2.42, 36.03], [1.89, 15.53, 36.16], [0.73, 12.57, 35.67], [4.4, 14.81, 35.04], [4.38, 1.67, 34.97], [0.68, 3.92, 34.37], [1.85, 0.93, 33.84], [1.91, 14.03, 33.83], [3.1, 3.18, 33.27], [4.31, 0.19, 32.68], [4.26, 13.28, 32.67], [0.7, 2.47, 32.17], [1.97, 12.57, 31.57], [1.97, 15.15, 31.5], [3.1, 1.66, 30.89], [4.26, 14.44, 30.36], [1.91, 3.93, 30.39], [0.72, 0.96, 29.77], [1.9, 13.69, 29.13], [4.27, 3.18, 29.19], [3.15, 0.26, 28.65], [2.02, 2.47, 28.07], [4.33, 12.87, 28.01], [0.69, 15.2, 27.25], [4.12, 4.32, 26.9], [4.43, 1.76, 26.87], [3.07, 14.36, 26.35], [1.72, 3.66, 25.76], [2.27, 1.0, 25.69], [0.54, 13.63, 25.39]], "largest_force_eV_per_A": 0.021}, "run_times": ["structure search with the learned potential PET-MAD and D3 (192 atoms): 757 s on 16 vCPUs (AMD EPYC).", "r²SCAN+rVV10 potentials and edges of a bulk crystal in our DFT code (15 atoms): 15 s on 16 vCPUs (Intel Xeon).", "HSE06 band edges of a bulk crystal in our DFT code (15 atoms): 12 s on 16 vCPUs (AMD EPYC).", "r²SCAN+rVV10 relaxation of a slab in our DFT code, 7 runs (72 to 192 atoms): 82 to 927 s each on 16 vCPUs (AMD EPYC).", "r²SCAN+rVV10 single point of a slab in our DFT code, 7 runs (72 to 192 atoms): 64 to 294 s each on 16 vCPUs (AMD EPYC)."]}